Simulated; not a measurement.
{"property": "how strain changes a point defect's energies", "host": "wurtzite AlN", "formula": "AlN", "defect": "a vacancy of N paired with an interstitial H", "symbol": "v_N–H_i", "method": "Plane-wave PAW DFT, in a supercell of 300 sites with one k-point at Γ, Gaussian smearing of 0.01 eV and no symmetry, at 0 K and without vibrations, dispersion or spin–orbit coupling. Each charge starts from its own lowest site, structure and spin, which a search of many sites, rebonded shapes and random moves had found in r²SCAN and HSE06, without strain and with an older build. HSE06 relaxed the atoms to 0.005 eV/Å without strain, and to 0.01 at each strain of the series. DD-r²SCAN and r²SCAN each moved the atoms again, without strain. Each method has its own lattice and elastic constants, and its cutoff's middle is 510 eV in HSE06, 570 eV in DD-r²SCAN and 570 eV in r²SCAN. DD-r²SCAN is a dielectric-dependent global hybrid on r²SCAN, whose 23.6% of exact exchange is the inverse of r²SCAN's optical permittivity. G₀W₀ gives only the slope of the host's gap, on r²SCAN's orbitals and lattice and among 6×6×2 k-points, and warned that its gap or screening isn't converged. Each relaxed cell was searched for lower electronic states, with an open shell's net spin held. A strained one starts from the unstrained structure and magnetic order, so another form may come lower under strain. Dipoles come from the stress less the perfect supercell's, averaged over the defect's own symmetry. Charged formation energies have Kumagai and Oba's correction, with r²SCAN's static permittivity and its slope in the strain. Their dipoles take the band edge's own slope, in place of the program's estimated offset.", "known_error": "Against measurements, and as a share of their mean size, HSE06 missed the volumes of 12 dopants in Si, Ge, GaAs and diamond by 20% on average, the pressure shifts of 16 levels in Si, Ge, GaAs and InP by 19%, and the traceless dipoles of 6 defects in Si and diamond by 26%, with every clear sign right. Most of those levels' shifts are largely the band's own. No other host was checked, and so no oxide or nitride.", "definitions": "Strain and stress are positive in tension. The conventional cell's a lies along x and its b in the plane of x and y, and tensors are listed as xx, yy, zz, yz, xz and xy. The elastic dipole is minus the formation energy's slope in the strain, with the atoms' chemical potentials fixed. The relaxation volume is that energy's slope in the pressure, where 1 Å³ is 6.24 meV/GPa. It's the crystal's change of volume at a fixed number of sites. An atom's listed neighbours are only its nearest, and may leave out bonds that are over about a tenth longer. So these volumes and the series leave out the new site that a vacancy's atom may take elsewhere, which its formation volume and enthalpy would include. A charged defect's values depend on where its electrons go, and have the Fermi level tied to the valence band's top unless they name the conduction band. Where a strain splits either edge, dipoles and slopes take its mean, while the series takes the highest valence state and the lowest conduction one. Under biaxial strain the crystal is a film on the named plane with a free face, and under uniaxial stress a bar along the named direction with free sides, both by linear elasticity. Slopes are for the printed orientation under each equivalent plane or direction. The series takes at each sign the one that lowers the energy most, as if the defect could turn. Each charge is oriented and turned by itself, so the difference of two charges' printed slopes needn't be a level's. The values hold only for the printed form and its copies under the host's symmetry. Any form on an unlike site or along an unlike bond (basal instead of along c, or the reverse) wasn't strained, though it can lie close in energy and have slopes of the other sign.", "notes": ["By the search it can also take the charge +2, at which it wasn't strained."], "host_crystal": {"space_group": "P6_3mc", "a_b_c_Å": {"HSE06": [3.105, 3.105, 4.968], "DD-r²SCAN": [3.094, 3.094, 4.951], "r²SCAN": [3.107, 3.107, 4.979]}, "volume_per_atom_Å3": {"HSE06": 10.37, "DD-r²SCAN": 10.26, "r²SCAN": 10.41}, "bulk_modulus_GPa": {"HSE06": 212, "DD-r²SCAN": 220, "r²SCAN": 210}, "elastic_constants_in_HSE06_GPa": {"C11": 406, "C12": 140, "C13": 110, "C33": 381, "C44": 123, "C66": 133}, "band_gap_eV": {"HSE06": 5.62, "DD-r²SCAN": 6.79, "r²SCAN": 4.91}, "gap_under_pressure_meV_per_GPa": {"HSE06": 43.7, "DD-r²SCAN": 43.8, "r²SCAN": 42.1, "G₀W₀": 47.5}, "dipole_to_add_per_unit_charge_for_the_conduction_band_in_HSE06_eV": [12.2, 12.2, 4.4, 0.0, 0.0, 0.0]}, "states": [{"charge": 0, "net_spin_μB": 0, "structure_in_HSE06": {"point_group_within_0.1_Å": "m", "in_words": "One H lies between the sites, with 2 Al at 1.64 Å. A site of N, which in the perfect crystal has 4 neighbours at a mean 1.89 Å, is empty, with 4 Al at 1.86 to 1.93 Å from its middle.", "nearest_atoms_Å": ["H -0.63 -0.36 0.48", "Al 0.55 -1.45 0.15", "Al -0.98 1.20 0.15", "Al 2.17 1.25 0.04", "Al 0.67 0.39 -2.39"]}, "Bader_charges_and_volumes_in_HSE06": "H -0.95 e and 7.0 Å³; the perfect host's Al +2.48 e and 3.7 Å³; the perfect host's N -2.48 e and 17.0 Å³", "elastic_dipole_eV": {"HSE06": [1.4, 2.0, 2.8, -0.3, -0.6, -0.5], "DD-r²SCAN": [1.6, 2.2, 3.0, -0.4, -0.6, -0.5], "r²SCAN": [1.5, 2.1, 2.9, -0.3, -0.6, -0.5]}, "relaxation_volume_Å3": {"HSE06": 1.6, "DD-r²SCAN": 1.7, "r²SCAN": 1.7}, "slopes_of_the_formation_energy": {"meV_per_%_of_biaxial_strain": {"(0 0 1)": {"HSE06": -18, "DD-r²SCAN": -21, "r²SCAN": -20}}, "meV_per_%_of_strain_under_uniaxial_stress": {"[1 0 0], [1 1 0]": {"HSE06": -2, "DD-r²SCAN": -4, "r²SCAN": -4}, "[0 1 0]": {"HSE06": -14, "DD-r²SCAN": -15, "r²SCAN": -15}}}}, {"charge": -1, "net_spin_μB": 1, "structure_in_HSE06": {"point_group_within_0.04_Å": "1", "in_words": "One H lies between the sites, with 2 Al at 1.64 Å. A site of N, which in the perfect crystal has 4 neighbours at a mean 1.89 Å, is empty, with 4 Al at 1.80 to 1.89 Å from its middle. The largest moments, in μB, are 0.15 on Al, 0.14 on Al, 0.13 on Al and 0.11 on Al.", "nearest_atoms_Å": ["H -0.67 -0.38 0.52", "Al 0.57 -1.34 0.03", "Al -0.81 1.21 0.13", "Al 2.12 1.30 0.11", "Al 0.66 0.30 -2.40"]}, "Bader_charges_and_volumes_in_HSE06": "H -0.94 e and 6.3 Å³", "elastic_dipole_eV": {"HSE06": [3.0, 6.6, 1.5, 3.2, 1.6, -0.7], "DD-r²SCAN": [3.3, 6.8, 1.8, 3.4, 1.7, -0.7], "r²SCAN": [3.0, 6.4, 1.4, 3.2, 1.6, -0.7]}, "relaxation_volume_Å3": {"HSE06": 2.7, "DD-r²SCAN": 2.8, "r²SCAN": 2.7}, "relaxation_volume_with_the_Fermi_level_at_the_conduction_band_Å3": {"HSE06": -4.3, "DD-r²SCAN": -4.2, "r²SCAN": -4.1}, "slopes_of_the_formation_energy": {"meV_per_%_of_biaxial_strain": {"(0 0 1)": {"HSE06": -88, "DD-r²SCAN": -90, "r²SCAN": -87}}, "meV_per_%_of_strain_under_uniaxial_stress": {"[1 0 0]": {"HSE06": -8, "DD-r²SCAN": -9, "r²SCAN": -9}, "[1 1 0]": {"HSE06": -35, "DD-r²SCAN": -36, "r²SCAN": -34}, "[0 1 0]": {"HSE06": -51, "DD-r²SCAN": -51, "r²SCAN": -50}}}}, {"charge": -2, "net_spin_μB": 0, "structure_in_HSE06": {"point_group_within_0.1_Å": "1", "in_words": "One H lies between the sites, with 2 Al at 1.63 Å and 1 Al at 1.93 Å. A site of N, which in the perfect crystal has 4 neighbours at a mean 1.89 Å, is empty, with 4 Al at 1.69 to 1.89 Å from its middle.", "nearest_atoms_Å": ["H -0.69 -0.40 0.55", "Al 0.59 -1.21 -0.04", "Al -0.70 1.16 0.08", "Al 2.13 1.29 0.19", "Al 0.60 0.28 -2.43", "Al -2.31 -1.33 0.03"]}, "Bader_charges_and_volumes_in_HSE06": "H -0.95 e and 6.0 Å³", "elastic_dipole_eV": {"HSE06": [8.3, 10.1, 0.5, 4.2, 4.0, 0.2], "DD-r²SCAN": [9.5, 11.7, -0.4, 2.1, 3.6, -1.9], "r²SCAN": [8.9, 10.9, -1.0, 2.0, 3.5, -1.8]}, "relaxation_volume_Å3": {"HSE06": 4.5, "DD-r²SCAN": 4.7, "r²SCAN": 4.4}, "relaxation_volume_with_the_Fermi_level_at_the_conduction_band_Å3": {"HSE06": -9.5, "DD-r²SCAN": -9.4, "r²SCAN": -9.1}, "slopes_of_the_formation_energy": {"meV_per_%_of_biaxial_strain": {"(0 0 1)": {"HSE06": -181, "DD-r²SCAN": -214, "r²SCAN": -203}}, "meV_per_%_of_strain_under_uniaxial_stress": {"[1 0 0]": {"HSE06": -53, "DD-r²SCAN": -62, "r²SCAN": -59}, "[1 1 0]": {"HSE06": -73, "DD-r²SCAN": -62, "r²SCAN": -59}, "[0 1 0]": {"HSE06": -68, "DD-r²SCAN": -104, "r²SCAN": -99}}}}], "levels": [{"transition": "(0/-1)", "above_the_valence_band_eV": {"HSE06": 4.77, "DD-r²SCAN": 5.3, "r²SCAN": 4.15}, "growth_of_its_distance_from_the_valence_band_meV_per_GPa": {"HSE06": 7, "DD-r²SCAN": 7, "r²SCAN": 6}, "growth_of_its_distance_from_the_conduction_band_meV_per_GPa": {"HSE06": 37, "DD-r²SCAN": 37, "r²SCAN": 36}}, {"transition": "(-1/-2)", "above_the_valence_band_eV": {"HSE06": 5.25, "DD-r²SCAN": 5.86, "r²SCAN": 4.69}, "growth_of_its_distance_from_the_valence_band_meV_per_GPa": {"HSE06": 11, "DD-r²SCAN": 12, "r²SCAN": 11}, "growth_of_its_distance_from_the_conduction_band_meV_per_GPa": {"HSE06": 33, "DD-r²SCAN": 32, "r²SCAN": 31}}], "agreement_of_the_methods": "Each of the defect's volumes and slopes has 3 methods. Of the 19 that aren't close to zero, they agree on every sign, and their range is a median 5% of the largest size. They agree on the order of the charges' volumes.", "series_in_HSE06": {"hydrostatic_pressure": {"volume_change_%": [-1.5, 0.0, 1.5], "pressure_GPa": [3.27, 0.0, -3.08], "band_gap_eV": [5.761, 5.623, 5.485], "charge_0": {"change_in_formation_energy_meV": [28, 0, -36], "mean_distance_from_H_to_its_2_nearest_Al_Å": [1.634, 1.64, 1.647], "mean_distance_from_an_empty_site_of_N_to_its_neighbours_Å": [1.887, 1.905, 1.923]}, "charge_-1": {"change_in_formation_energy_meV": [49, 0, -57], "mean_distance_from_H_to_its_2_nearest_Al_Å": [1.634, 1.641, 1.647], "mean_distance_from_an_empty_site_of_N_to_its_neighbours_Å": [1.819, 1.835, 1.851]}, "charge_-2": {"change_in_formation_energy_meV": [82, 0, -93], "mean_distance_from_H_to_its_2_nearest_Al_Å": [1.624, 1.63, 1.639], "mean_distance_from_an_empty_site_of_N_to_its_neighbours_Å": [1.77, 1.784, 1.799]}, "(0/-1)_above_the_valence_band_eV": [4.793, 4.773, 4.751], "(-1/-2)_above_the_valence_band_eV": [5.278, 5.245, 5.21]}, "biaxial_strain_on_(0 0 1)": {"strain_%": [-2.0, -1.0, 0.0, 1.0, 2.0], "stress_GPa": [-10.51, -5.05, 0.0, 4.65, 8.92], "volume_change_per_unit_strain": 1.42, "band_gap_eV": [6.014, 5.84, 5.623, 5.405, 5.189], "rise_of_the_valence_top_beyond_its_mean_slope_meV": [28, -2, 0, -4, -15], "charge_0": {"change_in_formation_energy_meV": [-10, 7, 0, -30, -82], "mean_distance_from_H_to_its_2_nearest_Al_Å": [1.625, 1.632, 1.64, 1.649, 1.658], "mean_distance_from_an_empty_site_of_N_to_its_neighbours_Å": [1.874, 1.889, 1.905, 1.922, 1.938]}, "charge_-1": {"change_in_formation_energy_meV": [65, 68, 0, -104, -248], "mean_distance_from_H_to_its_2_nearest_Al_Å": [1.62, 1.628, 1.641, 1.655, 1.669], "mean_distance_from_an_empty_site_of_N_to_its_neighbours_Å": [1.809, 1.822, 1.835, 1.847, 1.86]}, "charge_-2": {"change_in_formation_energy_meV": [229, 164, 0, -199, -437], "mean_distance_from_H_to_its_2_nearest_Al_Å": [1.617, 1.621, 1.63, 1.649, 1.668], "mean_distance_from_an_empty_site_of_N_to_its_neighbours_Å": [1.759, 1.77, 1.784, 1.8, 1.813]}, "(0/-1)_above_the_valence_band_eV": [4.847, 4.834, 4.773, 4.698, 4.606], "(-1/-2)_above_the_valence_band_eV": [5.409, 5.341, 5.245, 5.15, 5.056]}, "uniaxial_stress_along_[1 0 0]_unless_another_is_named": {"strain_%": [-1.0, 0.0, 1.0], "stress_GPa": [-3.53, 0.0, 3.35], "volume_change_per_unit_strain": 0.51, "band_gap_eV": [5.698, 5.623, 5.544], "charge_0": {"direction": ["[1 0 0]", null, "[0 1 0]"], "change_in_formation_energy_meV": [-3, 0, -16], "mean_distance_from_H_to_its_2_nearest_Al_Å": [1.643, 1.64, 1.655], "mean_distance_from_an_empty_site_of_N_to_its_neighbours_Å": [1.899, 1.905, 1.91]}, "charge_-1": {"direction": ["[1 0 0]", null, "[0 1 0]"], "change_in_formation_energy_meV": [4, 0, -60], "mean_distance_from_H_to_its_2_nearest_Al_Å": [1.644, 1.641, 1.658], "mean_distance_from_an_empty_site_of_N_to_its_neighbours_Å": [1.83, 1.835, 1.839]}, "charge_-2": {"direction": ["[1 0 0]", null, "[1 1 0]"], "change_in_formation_energy_meV": [46, 0, -77], "mean_distance_from_H_to_its_2_nearest_Al_Å": [1.636, 1.63, 1.634], "mean_distance_from_an_empty_site_of_N_to_its_neighbours_Å": [1.781, 1.784, 1.79]}, "(0/-1)_above_the_valence_band_eV": [4.779, 4.773, 4.729], "(-1/-2)_above_the_valence_band_eV": [5.287, 5.245, 5.228]}}, "run_times": ["HSE06 relaxation and search for lower states of the perfect supercell, in the DFT code (300 atoms): 30 s on one H100.", "HSE06 relaxation and search for lower states, in the DFT code, 3 runs (300 atoms): 32 to 46 s each on one H200.", "HSE06 relaxations and searches for lower states under strain of the perfect supercell, in the DFT code, 5 runs (300 atoms): 50 to 97 s each on one H200.", "HSE06 relaxations and searches for lower states under strain, in the DFT code, 3 runs (300 atoms): 235 to 293 s each on one H200.", "DD-r²SCAN relaxation and search for lower states of the perfect supercell, in the DFT code (300 atoms): 43 s on one H200.", "DD-r²SCAN relaxation and search for lower states, in the DFT code, 2 runs (300 atoms): 42 to 68 s each on one H200.", "DD-r²SCAN relaxation and search for lower states, in the DFT code (300 atoms): 141 s on one H100.", "r²SCAN relaxation and search for lower states of the perfect supercell, in the DFT code (300 atoms): 66 s on 16 vCPUs (AMD EPYC).", "r²SCAN relaxation and search for lower states, in the DFT code, 3 runs (300 atoms): 190 to 665 s each on 16 vCPUs (AMD EPYC)."]}